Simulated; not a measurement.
{"formula": "Fr2LiCmBr6", "space_group": "Fm-3m", "property": "Bader charges", "method": {"name": "r²SCAN+rVV10, with Bader's analysis of the density", "program": "our DFT code", "known_error": "In our tests on over 100 crystals, our DFT code's and VASP's mean charges of an element differed by 0.01 e in the median, and by about 0.3 e at most, in perchlorates, where our DFT code's match a calculation with all the electrons."}, "notes": ["A Bader charge is not an oxidation state: in a salt it's usually smaller, and in an alloy it also counts how the atoms share the space.", "Our own script averages the atoms' charges, and gives any maximum of the density on a bond between two like atoms of a non-metal or metalloid to those atoms.", "The values leave out spin–orbit coupling.", "The remaining notes are on the crystal's structure and ground state.", "Nearly all the compounds of Cm and Fr from which the hull is built are copies of like elements' compounds, so a missing competing phase is likelier than usual.", "The gap of a halide in r²SCAN+rVV10 is typically 25 to 35% too narrow, by our tests.", "With spin–orbit coupling a gap in r²SCAN+rVV10 is usually too narrow, so it needn't be nearer the real one than the gap without.", "r²SCAN+rVV10 can choose the wrong magnetic order, or give one to a crystal that really has none."], "caution": "The crystal's structure or ground state is in some doubt; see the notes after the results.", "values": {"mean_charges_e": {"Fr": 0.87, "Li": 0.91, "Cm": 1.92, "Br": -0.76}, "mean_basin_volumes_Å3": {"Fr": 42.9, "Li": 3.9, "Cm": 19.6, "Br": 39.0}}, "structure": {"cell": {"a": 11.114}, "sites": [["Fr", "8c", 0.25, 0.25, 0.25], ["Li", "4a", 0, 0, 0], ["Cm", "4b", 0.5, 0.5, 0.5], ["Br", "24e", 0.2449, 0, 0]], "relaxed_in": "r²SCAN+rVV10", "starting_structure": "a guess, made by putting other elements into another crystal's structure, with its cell estimated from like compounds, by learned potentials and a fit to DFT's volumes"}, "ground_state": {"method": "r²SCAN+rVV10", "program": "our DFT code", "energy_above_hull_meV_per_atom": 0, "magnetic_order": "ferromagnetic", "kind_of_order_is_decided_in_this_method": false}, "notes_on_the_results": {"notes": ["The remaining notes are on the crystal's structure and ground state.", "The magnetic order is undecided, since the lowest states are too close to rank with confidence. The spins lie 7.9 Å or more apart and hardly couple, so they would be paramagnetic at all but the lowest temperatures.", "The gap depends on the order: in r²SCAN+rVV10 and on the same k-points, another state, with opposed spins and no net moment, has a gap that is 0.06 eV wider."]}, "run_times": {"this_property": ["Our DFT code, r²SCAN+rVV10 single point with Bader charges (10 atoms, 128 k-points, spin-polarised): 44 s on 4 vCPUs (Intel Xeon)."]}}